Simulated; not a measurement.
{"formula": "Ti2RuGa3", "space_group": "P6_3/mmc", "property": "Bader charges", "method": {"name": "r²SCAN, with Bader's analysis of the density", "program": "our DFT code", "known_error": "In our tests on over 100 crystals, our DFT code's and VASP's mean charges of an element differed by 0.01 e in the median, and by about 0.3 e at most, in perchlorates, where our DFT code's match a calculation with all the electrons."}, "notes": ["A Bader charge is not an oxidation state: in a salt it's usually smaller, and in an alloy it also counts how the atoms share the space.", "Our own script averages the atoms' charges, and gives any maximum of the density on a bond between two like atoms of a non-metal or metalloid to those atoms.", "Electrons between the atoms, as in an electride, count as an atom's unless the density has a maximum there."], "caution": "The crystal's structure or ground state is in some doubt; see the notes after the results.", "structure": {"cell": {"a": 5.062, "c": 8.163}, "sites": [["Ti", "4f", "1/3", "2/3", 0.0533], ["Ru", "2a", 0, 0, 0], ["Ga", "6h", 0.8302, 0.6604, 0.25]], "relaxed_in": "r²SCAN", "starting_structure": "a guess, made by putting other elements into a known structure and scaling its cell"}, "values": {"mean_charges_e": {"Ti": 1.21, "Ru": -1.42, "Ga": -0.33}, "mean_basin_volumes_Å3": {"Ti": 12.0, "Ru": 20.5, "Ga": 15.3}}, "ground_state": {"method": "r²SCAN", "program": "our DFT code", "energy_above_hull_meV_per_atom": 74, "magnetic_order": "antiferromagnetic", "kind_of_order_is_decided_in_this_method": false}, "notes_on_the_results": {"notes": ["The remaining notes are on the crystal's structure and ground state.", "The magnetic order is undecided, since the lowest states are too close to rank with confidence. DFT often gives a metal weak moments that the real one lacks, so this one's may not be real.", "In its magnetic order, a distortion strains the crystal by up to 0.3%, which is averaged out in the structure that is given."]}, "run_times": {"this_property": ["Our DFT code, r²SCAN single point with Bader charges (24 atoms, 300 k-points, spin-polarised): 1.7 min on 16 vCPUs (AMD EPYC)."]}}